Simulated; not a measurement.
{"formula": "Sc4N2Se3", "space_group": "C2/m", "property": "effective masses", "method": {"name": "r²SCAN without spin–orbit coupling or phonons, as the bare bands' conductivity masses, averaged over each edge's carriers at 300 K", "program": "The DFT code and BoltzTraP2 26.3.1", "known_error": "In our tests against HSE06 with spin–orbit coupling, r²SCAN's mean masses were 8% off for the electrons of 12 semiconductors and 13% off for the holes of nine, which were mostly too light."}, "notes": ["A carrier's mass is the harmonic mean over directions.", "The distance to the next band is the least at one k-point, among the states within 0.1 eV of the edge.", "Coordinates of k are in the reciprocal axes of the conventional cell.", "The remaining notes are on the crystal's structure and ground state.", "The gap in r²SCAN is typically 20 to 30% too narrow, by our tests."], "caution": "Some of these results are doubtful; see the notes after them.", "structure": {"cell": {"a": 12.526, "b": 3.687, "c": 9.537, "beta": 128.78}, "sites": [["Sc", "4i", 0.236, 0, 0.3588], ["Sc", "4i", 0.4454, 0, 0.1599], ["N", "4i", 0.3553, 0, 0.6334], ["Se", "2a", 0, 0, 0], ["Se", "4i", 0.1687, 0, 0.7712]], "relaxed_in": "r²SCAN", "starting_structure": "a guess, made by putting other elements into another crystal's structure, and relaxing or resizing it with learned potentials"}, "values": {"electron_mass_mₑ": 1.0, "electron_masses_by_direction_mₑ": {"along b": 0.49, "at 15° from a": 1.5, "at 15° from the normal to the ab plane": 5.5}, "electron_density_of_states_mass_mₑ": 2.0, "effective_density_of_conduction_states_at_300_K_per_cm3": 7.2e+19, "conduction_bottom_at": "near k = (0.68, 0, −0.8)", "distance_to_the_next_conduction_band_eV": 0.82, "hole_mass_mₑ": 0.85, "hole_masses_by_direction_mₑ": {"at 5° from the normal to the ab plane": 0.4, "along b": 1.3, "at 5° from a": 4.5}, "hole_density_of_states_mass_mₑ": 2.0, "effective_density_of_valence_states_at_300_K_per_cm3": 7.4e+19, "valence_top_at": "zone-boundary point k = (1, 0, −0.5)", "distance_to_the_next_valence_band_eV": 0.0}, "ground_state": {"method": "r²SCAN", "program": "dft", "energy_above_hull_meV_per_atom": 75, "magnetic_order": "none"}, "notes_on_the_results": {"notes": ["HSE06 puts the valence top at Γ, so the holes' masses may differ from these.", "With spin–orbit coupling the valence top is at Γ, so the holes' masses may differ from these."]}, "run_times": {"this_property": ["r²SCAN single point with band energies, 2 runs (9 atoms, 48 k-points): 7 s (bands at 1 k-point) and 15 s (bands at 104 k-points) on 4 vCPUs (AMD EPYC).", "r²SCAN single point with band energies, 4 runs (9 atoms, 48 k-points): from 8 s (bands at 281 k-points) to 11 s (bands at 320 k-points) on 16 vCPUs (AMD EPYC), summing to 35 s.", "BoltzTraP2, band interpolation and Boltzmann transport (9 atoms, 4 bands, 612 irreducible k-points): 7 s on 4 vCPUs (AMD EPYC).", "Together these used 11 vCPU-minutes."]}}